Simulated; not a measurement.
{"material": "Pm-3m NbIr₃(110) on P-4m2 InGaSb₂(100) [zincblende (110)]", "family": "metals on semiconductors and insulators", "design": {"substrate": "InGaSb2", "film": "NbIr3", "fit": 1}, "method": "One abrupt interface between two stoichiometric slabs in vacuum, at 0 K, with the film strained to the substrate. Indices are on the axes of each space group's standard setting. Each crystal was relaxed beforehand in r²SCAN+rVV10 in VASP. The learned potential PET-MAD ranked its faces and endings, and with D3 chose the arrangement, and but for magnetic metals and some other magnets set the film's thinning and inner displacements and each slab's far face, which DFT holds as they are. r²SCAN+rVV10 in our DFT code (PAW, 480 eV, dipole correction) relaxed up to 6 Å on each side of the interface, and the same atoms of each slab alone, for up to three pairs of endings. The values are those of the pair with the highest work of separation less the cost of its two cuts, which is the potential's less what the bare slabs gain in DFT. Band edges are those of the unstrained bulk crystals in HSE06, plus any spin–orbit shift from r²SCAN in VASP, lined up by the atoms' potentials in each slab's middle, and followed to the interface along any field there.", "check_against_measurements": {"summary": "The barriers were compared with published measurements on 249 pairs, whatever face was measured and with a pair's two barriers related by its measured gap, and were 0.45 eV off for electrons and 0.53 for holes (root mean square), with the largest misses on wide gaps. Their differences between two substrates under one metal beat predicting none, though for electrons only narrowly without the gaps of over 5 eV, but those between two metals on one substrate didn't: they were 0.44 eV off against 0.38, though 70% of those measured at 0.2 eV or more had the right sign. The works were compared with those of 62 pairs, mostly from liquid drops on ceramics or glass and then raised by 28% (the median by which the solid metals' calculated surface energies exceed their liquids' measured surface tensions), and were 0.76 J/m² too high on average, most of all on nitrides, SiC and diamond, and their differences were worse than predicting none (1.04 against 0.54 J/m²). The dipole is unchecked. Where two metals' barriers were calculated to differ by 0.65 eV or more, the measured difference was typically a third of that, so a ranking of metals is the calculation's, and may not hold in real contacts. The 25 electron barriers that were calculated at 0.6 eV or less, with 1.5 eV or more for holes, were 0.5 eV too low on average. About a fifth of the library was added after this comparison: most of its magnets, ordered alloys and semimetals, every crystal of over 24 atoms, and those with Pr, Nd or a noble gas. Eleven electron barriers with those metals, seven of them Cr's, were then 0.77 eV off, or 0.43 without Cr on BN, which was 2.2 eV too low. Three more were stopped unfinished.", "properties": {"electron barrier": {"bar": "missed, with an error in a change of substrate of 0.63 eV, against a bar of 0.40 and 1.31 for predicting no change", "least_change_taken_as_resolved": "0.65 eV"}, "hole barrier": {"bar": "missed, with an error in a change of substrate of 0.80 eV, against a bar of 0.40 and 1.71 for predicting no change", "least_change_taken_as_resolved": "0.8 eV"}}, "failed": {"a barrier's change between two metals on one substrate": "an error of 0.44 eV, against a bar of 0.40 and 0.38 for predicting no change", "work of separation": "an error in a change of 1.04 J/m², against a bar of 0.45 and 0.54 for predicting no change"}}, "known_limit": "Against measurements of liquid metals on crystals with a gap, this method's works of separation did worse than predicting no change. They are those of ideal, clean faces, and can be many times the measured ones, above all on diamond, SiC and nitrides.", "warnings": ["Under this face, InGaSb₂'s ordered cell has planes with unlike shares of In and Ga, where a random alloy's are alike. So its bare levels and the values belong to this ordering and ending, and needn't be the alloy's.", "InGaSb₂ is a small ordered cell, which stands for a crystal whose mixed atoms are usually disordered. Its gap and band edges may differ from a random one's by a few tenths of an eV.", "Nothing tests how far the two crystals would react in time, or whether this interface could be grown. Other faces, endings or oxygen contents can give very different values."], "caution": "Some of these results are doubtful; see the notes after them.", "substrate": {"formula": "InGaSb2", "space_group": "P-4m2", "lattice_lengths_A": [4.445, 4.445, 6.388], "face": "(100)", "cells_in_the_ending": 1, "outer_planes_before_relaxing": "GaSb, InSb at 2.2 Å", "on_the_relaxed_bare_face": "each element's outermost atom lies at a depth of 0.0 Å for Sb, 0.9 Å for Ga and 2.4 Å for In", "hse06_gap_eV": 0.11, "r2scan_rvv10_gap_without_spin_orbit_coupling_eV": 0.06, "spin_orbit_coupling_included": true, "bare_ionisation_energy_eV": 4.59, "bare_electron_affinity_eV": 4.47}, "film": {"formula": "NbIr3", "space_group": "Pm-3m", "lattice_lengths_A": [3.888, 3.888, 3.888], "face": "(110)", "cells_in_the_ending": 1, "outer_planes_before_relaxing": "Ir₂, NbIr at 1.4 Å, Ir₂ at 2.7 Å", "on_the_relaxed_bare_face": "each element's outermost atom lies at a depth of 0.0 Å for Ir and 1.2 Å for Nb", "note": "The lattice lengths are the unstrained crystal's, and the bare levels the strained film's.", "bare_work_function_eV": 4.62}, "fit": "4 cells of NbIr₃(110) on 3 of InGaSb₂(100), with [001] along [011], in 85.2 Å² and 140 atoms; the film is strained by +0.6% and −1.0% in the plane and +0.3% along its normal", "values": {"electron_barrier_eV": 0.3, "hole_barrier_eV": -0.18, "work_of_separation_J_per_m2": 2.97, "shortest_distance_across_A": 2.46, "interface_dipole_eV": -0.15}, "standard_errors": {"electron_barrier_eV": 0.2, "hole_barrier_eV": 0.2, "interface_dipole_eV": 0.2}, "definitions": {"electron_barrier_eV": "The substrate's conduction edge less the Fermi level.", "hole_barrier_eV": "The Fermi level less the substrate's valence edge.", "work_of_separation_J_per_m2": "The energy to part the interface into two relaxed slabs, with the film still strained.", "shortest_distance_across_A": "The shortest distance between an atom of the substrate and one of the film.", "interface_dipole_eV": "How far joining raises the film's levels against the substrate's, from where a common vacuum level puts them.", "standard_errors": "Rough allowances for tied endings, a field in a slab, charge in r²SCAN's bands or a semimetal's gap on the k-mesh. They aren't statistical, and leave out the method's own error."}, "search": ["the learned potential PET-MAD, with D3's dispersion, relaxed 32 placings of 4 pairs of endings, and has a work of separation of 2.92 J/m² for this one", "InGaSb₂ ends, before relaxing and in one cell of its face, in GaSb, InSb at 2.2 Å", "NbIr₃ ends, before relaxing and in one cell of its face, in Ir₂, NbIr at 1.4 Å, Ir₂ at 2.7 Å", "InGaSb₂'s indices are on its ordered cell's axes, and its (100) is the (110) face of its parent zincblende"], "other_endings": ["in the same DFT with InGaSb₂ ending in InSb, GaSb at 2.2 Å, which ranks 0.10 J/m² behind: electron barrier 0.10 eV, hole barrier 0.01 eV, dipole +0.19 eV and work of separation 2.86 J/m², with a bare ionisation energy of 4.44 eV for InGaSb₂ and Ir–Sb nearest across (its joined cell's furthest atom, of In, moved 1.61 Å; less sure, for charge in r²SCAN's own bands, a rearranged joined cell and the start of a reaction or of mixing)", "in the same DFT with NbIr₃ ending in NbIr, Ir₂ at 1.4 Å, NbIr at 2.7 Å, which ranks 0.49 J/m² behind: electron barrier 0.02 eV, hole barrier 0.09 eV, dipole −0.56 eV and work of separation 2.46 J/m², with a bare work function of 3.94 eV for NbIr₃ and Ir–Ga nearest across (its joined cell's furthest atom, of Ga, moved 1.62 Å; less sure, for charge in r²SCAN's own bands, a rearranged joined cell and the start of a reaction or of mixing)"], "bonding": "shortest distance across 2.46 Å (Ir–Ga, the film's atom first); contacts within 1.17 times their covalent radii and 0.7 Å of both atoms' shortest: Ir–Ga 12.9 per nm² at 2.46–2.89 Å, Ir–Sb 9.4 per nm² at 2.55–2.84 Å, Nb–Ga 1.2 per nm² at 2.72 Å, Ir–In 5.9 per nm² at 2.73–3.01 Å, Nb–Sb 1.2 per nm² at 2.89 Å", "structure": {"cell_A": [[4.445, 6.388, 0.0], [-8.889, 6.388, 0.0], [0.0, 0.0, 48.0]], "symbols": "In Sb Ga Sb In Sb Ga Sb In Sb Ga Sb In Sb Ga Sb In Sb Ga Sb In Sb Ga Sb In Sb Ga Sb In Sb Ga Sb In Sb Ga Sb In Sb Ga Sb In Sb Ga Sb In Sb Ga Sb In Sb Ga Sb In Sb Ga Sb In Sb Ga Sb Nb Ir Ir Ir Nb Ir Ir Ir Nb Ir Ir Ir Nb Ir Ir Ir Nb Ir Ir Ir Nb Ir Ir Ir Nb Ir Ir Ir Nb Ir Ir Ir Nb Ir Ir Ir Nb Ir Ir Ir Nb Ir Ir Ir Nb Ir Ir Ir Nb Ir Ir Ir Nb Ir Ir Ir Nb Ir Ir Ir Nb Ir Ir Ir Nb Ir Ir Ir Nb Ir Ir Ir Nb Ir Ir Ir Nb Ir Ir Ir", "substrate_atoms": 60, "positions_from_the_learned_potential_A": [[-4.45, 5.94, 7.76], [-2.23, 10.85, 7.01], [-2.22, 9.63, 9.39], [-4.44, 8.14, 9.45], [-4.44, 6.39, 11.67], [-2.22, 11.07, 11.67], [-2.22, 9.58, 13.89], [-4.44, 8.1, 13.89], [-4.44, 6.39, 16.12], [-2.22, 11.07, 16.12], [-2.22, 9.58, 18.34], [-4.44, 8.1, 18.34], [-4.44, 6.39, 20.56], [-2.22, 11.07, 20.56], [-2.42, 9.56, 22.84], [-4.41, 7.79, 23.07], [-3.98, 5.75, 27.17], [-2.12, 10.77, 25.37], [-1.56, 8.97, 27.61], [-4.5, 9.11, 26.56], [-4.45, 12.33, 7.76], [2.22, 4.46, 7.01], [2.23, 3.25, 9.39], [0.0, 1.75, 9.45], [0.0, 0.0, 11.67], [2.22, 4.68, 11.67], [2.22, 3.19, 13.89], [0.0, 1.71, 13.89], [0.0, 0.0, 16.12], [2.22, 4.68, 16.12], [2.22, 3.19, 18.34], [0.0, 1.71, 18.34], [0.0, 0.0, 20.56], [2.22, 4.68, 20.56], [-6.49, 9.3, 22.53], [0.04, 1.71, 22.75], [-4.33, 12.41, 24.67], [2.12, 4.74, 24.38], [1.66, 3.79, 26.74], [0.29, 1.46, 26.79], [-0.01, 5.94, 7.76], [-2.23, 4.46, 7.01], [-2.22, 3.25, 9.39], [0.0, 8.14, 9.45], [-0.0, 6.39, 11.67], [-2.22, 4.68, 11.67], [-2.22, 3.19, 13.89], [-0.0, 8.1, 13.89], [-0.0, 6.39, 16.12], [-2.22, 4.68, 16.12], [-2.22, 3.19, 18.34], [-0.0, 8.1, 18.34], [-0.0, 6.39, 20.56], [-2.22, 4.68, 20.56], [-2.19, 3.23, 22.82], [-0.05, 8.31, 22.64], [-0.07, 6.48, 24.66], [-2.25, 4.78, 25.06], [-1.34, 3.97, 27.42], [0.86, 7.2, 27.28], [-3.68, 10.44, 40.99], [2.99, 5.65, 40.97], [-5.91, 4.86, 39.82], [-8.12, 6.44, 39.82], [2.99, 5.65, 38.37], [-3.68, 10.44, 38.39], [-8.12, 6.45, 36.99], [-5.9, 4.85, 36.99], [-3.67, 10.44, 35.62], [2.99, 5.65, 35.62], [-5.9, 4.85, 34.24], [-8.12, 6.45, 34.24], [3.0, 5.66, 32.83], [-3.68, 10.44, 32.86], [-8.12, 6.45, 31.52], [-5.9, 4.85, 31.5], [-3.72, 10.4, 30.06], [3.0, 5.66, 30.13], [-5.97, 4.89, 28.8], [-8.07, 6.43, 28.86], [0.77, 7.25, 40.99], [-1.45, 8.84, 40.97], [-1.46, 1.66, 39.82], [-3.67, 3.25, 39.82], [-1.45, 8.85, 38.37], [0.77, 7.25, 38.39], [-3.67, 3.25, 36.99], [-1.46, 1.66, 36.99], [0.77, 7.25, 35.62], [-1.45, 8.85, 35.62], [-1.45, 1.66, 34.24], [-3.68, 3.26, 34.24], [-1.46, 8.86, 32.87], [0.77, 7.25, 32.87], [-3.69, 3.25, 31.5], [-1.45, 1.65, 31.48], [0.77, 7.23, 30.16], [-1.46, 8.84, 30.19], [-1.45, 1.68, 28.75], [-3.69, 3.26, 28.74], [-5.9, 7.25, 40.99], [0.77, 2.45, 40.97], [-3.68, 8.05, 39.82], [-5.89, 9.64, 39.82], [0.77, 2.46, 38.37], [-5.9, 7.25, 38.39], [-5.9, 9.64, 36.99], [-3.68, 8.05, 36.99], [-5.9, 7.25, 35.62], [0.77, 2.46, 35.62], [-3.68, 8.05, 34.24], [-5.9, 9.64, 34.24], [0.77, 2.45, 32.83], [-5.9, 7.25, 32.86], [-5.9, 9.65, 31.52], [-3.68, 8.05, 31.5], [-5.9, 7.3, 30.06], [0.77, 2.47, 30.13], [-3.63, 7.99, 28.72], [-5.86, 9.67, 28.77], [-1.45, 4.05, 40.99], [-3.67, 5.65, 40.97], [0.76, 4.86, 39.82], [-1.45, 6.44, 39.82], [-3.68, 5.65, 38.37], [-1.45, 4.05, 38.39], [-1.45, 6.45, 36.99], [0.77, 4.85, 36.99], [-1.45, 4.05, 35.62], [-3.67, 5.65, 35.62], [0.77, 4.85, 34.24], [-1.45, 6.45, 34.24], [-3.69, 5.65, 32.84], [-1.45, 4.05, 32.87], [-1.47, 6.46, 31.52], [0.78, 4.85, 31.51], [-1.46, 4.07, 30.13], [-3.68, 5.63, 30.14], [0.77, 4.87, 28.77], [-1.43, 6.45, 28.79]], "relaxed_positions_A": [[-4.45, 5.94, 7.76], [-2.23, 10.85, 7.01], [-2.22, 9.63, 9.39], [-4.44, 8.14, 9.45], [-4.44, 6.39, 11.67], [-2.22, 11.07, 11.67], [-2.22, 9.58, 13.89], [-4.44, 8.1, 13.89], [-4.44, 6.39, 16.12], [-2.22, 11.07, 16.12], [-2.22, 9.58, 18.34], [-4.44, 8.1, 18.34], [-4.44, 6.39, 20.56], [-2.22, 11.07, 20.56], [-2.43, 9.56, 22.84], [-4.44, 7.78, 23.1], [-3.9, 5.7, 27.23], [-2.16, 10.8, 25.43], [-1.55, 8.92, 27.67], [-4.44, 9.18, 26.62], [-4.45, 12.33, 7.76], [2.22, 4.46, 7.01], [2.23, 3.25, 9.39], [0.0, 1.75, 9.45], [0.0, 0.0, 11.67], [2.22, 4.68, 11.67], [2.22, 3.19, 13.89], [0.0, 1.71, 13.89], [0.0, 0.0, 16.12], [2.22, 4.68, 16.12], [2.22, 3.19, 18.34], [0.0, 1.71, 18.34], [0.0, 0.0, 20.56], [2.22, 4.68, 20.56], [-6.49, 9.33, 22.54], [0.04, 1.73, 22.71], [-4.32, 12.49, 24.62], [2.13, 4.76, 24.42], [1.63, 3.81, 26.75], [0.38, 1.43, 26.8], [-0.01, 5.94, 7.76], [-2.23, 4.46, 7.01], [-2.22, 3.25, 9.39], [0.0, 8.14, 9.45], [0.0, 6.39, 11.67], [-2.22, 4.68, 11.67], [-2.22, 3.19, 13.89], [0.0, 8.1, 13.89], [0.0, 6.39, 16.12], [-2.22, 4.68, 16.12], [-2.22, 3.19, 18.34], [0.0, 8.1, 18.34], [0.0, 6.39, 20.56], [-2.22, 4.68, 20.56], [-2.19, 3.23, 22.79], [-0.06, 8.32, 22.64], [-0.09, 6.48, 24.65], [-2.25, 4.74, 25.05], [-1.29, 3.91, 27.42], [0.84, 7.21, 27.3], [-3.68, 10.42, 41.02], [2.99, 5.63, 41.01], [-5.91, 4.84, 39.86], [-8.12, 6.42, 39.85], [2.98, 5.63, 38.4], [-3.68, 10.42, 38.42], [-8.13, 6.43, 37.03], [-5.91, 4.84, 37.03], [-3.68, 10.42, 35.65], [2.98, 5.63, 35.65], [-5.91, 4.84, 34.27], [-8.13, 6.43, 34.28], [2.98, 5.64, 32.85], [-3.69, 10.43, 32.9], [-8.13, 6.43, 31.58], [-5.92, 4.83, 31.53], [-3.71, 10.41, 30.08], [3.0, 5.64, 30.18], [-5.98, 4.86, 28.79], [-8.1, 6.43, 28.9], [0.76, 7.23, 41.02], [-1.46, 8.82, 41.01], [-1.47, 1.64, 39.86], [-3.68, 3.23, 39.85], [-1.46, 8.83, 38.4], [0.76, 7.23, 38.42], [-3.68, 3.24, 37.03], [-1.46, 1.64, 37.03], [0.76, 7.23, 35.65], [-1.46, 8.83, 35.65], [-1.46, 1.64, 34.27], [-3.68, 3.24, 34.28], [-1.47, 8.83, 32.88], [0.76, 7.23, 32.91], [-3.69, 3.23, 31.55], [-1.46, 1.64, 31.54], [0.77, 7.23, 30.19], [-1.46, 8.83, 30.2], [-1.44, 1.67, 28.77], [-3.69, 3.24, 28.78], [-5.91, 7.23, 41.02], [0.76, 2.43, 41.01], [-3.69, 8.03, 39.86], [-5.9, 9.62, 39.85], [0.76, 2.44, 38.4], [-5.91, 7.23, 38.42], [-5.9, 9.62, 37.03], [-3.69, 8.03, 37.03], [-5.91, 7.23, 35.65], [0.76, 2.44, 35.65], [-3.68, 8.03, 34.27], [-5.91, 9.63, 34.28], [0.76, 2.44, 32.86], [-5.91, 7.24, 32.9], [-5.9, 9.62, 31.55], [-3.69, 8.03, 31.54], [-5.93, 7.26, 30.09], [0.75, 2.46, 30.19], [-3.66, 7.95, 28.77], [-5.88, 9.66, 28.79], [-1.46, 4.03, 41.02], [-3.68, 5.63, 41.01], [0.75, 4.84, 39.86], [-1.46, 6.42, 39.85], [-3.68, 5.63, 38.4], [-1.46, 4.03, 38.42], [-1.46, 6.43, 37.03], [0.76, 4.84, 37.03], [-1.46, 4.04, 35.65], [-3.68, 5.63, 35.65], [0.76, 4.84, 34.27], [-1.46, 6.43, 34.28], [-3.69, 5.64, 32.85], [-1.46, 4.03, 32.91], [-1.47, 6.43, 31.55], [0.76, 4.83, 31.56], [-1.45, 4.05, 30.13], [-3.68, 5.61, 30.18], [0.77, 4.87, 28.8], [-1.44, 6.44, 28.81]], "largest_force_eV_per_A": 0.043}, "notes_on_the_results": {"warnings": ["r²SCAN inverts InGaSb₂'s bands, at least with spin–orbit coupling, so its shifts are those of its p and s levels at Γ, which were told apart once beforehand. Its edges are less sure for that.", "The Fermi level has reached r²SCAN's own valence band, whose carriers hold it back, so the barriers are less sure. The edges are read just behind the relaxed atoms.", "A negative barrier's size isn't reliable, since the edges were corrected after the charge had settled, and the k-mesh misses the band's extremum. It means that there is little or no barrier, and that the other is about the gap.", "The joined cell has rearranged, moving an atom of In in InGaSb₂ by 2.4 Å, and another search could end elsewhere."]}, "run_times": ["structure search with the learned potential PET-MAD and D3 (140 atoms): 351 s on 16 vCPUs (AMD EPYC).", "r²SCAN+rVV10 potentials and edges of a bulk crystal in our DFT code (4 atoms): 4 s on 16 vCPUs (AMD EPYC).", "HSE06 band edges of a bulk crystal in our DFT code (4 atoms): 6 s on 16 vCPUs (AMD EPYC).", "r²SCAN+rVV10 relaxation of a slab in our DFT code, 7 runs (60 to 140 atoms): 83 to 532 s each on 16 vCPUs (AMD EPYC, Intel Xeon).", "r²SCAN+rVV10 single point of a slab in our DFT code, 3 runs (140 atoms): 234 to 320 s each on 60 vCPUs (Intel Xeon).", "r²SCAN+rVV10 single point of a slab in our DFT code, 4 runs (60 to 80 atoms): 100 to 249 s each on 16 vCPUs (Intel Xeon)."]}